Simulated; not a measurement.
{"formula": "Ti3WIr2", "space_group": "Cmmm", "property": "orbital make-up of the electronic states", "method": {"name": "r²SCAN, with Löwdin's projections of the states", "program": "our DFT code", "known_error": "In our tests on 61 crystals, our DFT code and VASP agreed within 0.05 eV on a centre and 1 point on a share nine times in ten, but another choice of orbitals often changes a share by 10 to 60% of itself, and typically moves a centre by 0.1 eV, or by 0.3 for an early metal's d and 0.7 for a metal's p."}, "notes": ["Our DFT code projects the states on free atoms' orbitals, made orthogonal by Löwdin's method, and our own script averages over energy, so counts and shares are approximate.", "A shell's centre is the mean energy of the middle 80% of its filled states, over all its element's atoms, and its marks are the means around their 10% and 90% points. Its count includes its share of the bonds, so a formally empty shell has one too.", "Energies are from the Fermi level, and states are counted down to −12 eV, or −17 for Ti 3d and W 5d. A shell may have gaps between its marks, so its centre is a mean and needn't be a level. Weight in a distant band can pull a mark far out, and the centre too.", "Densities of states are of both spins, and are converged to about 5%, except beside narrow peaks and in dips. Those at the Fermi level are averaged over about 0.1 eV, so beside a steep edge they take in its tail.", "The rest of the states lies in shells that aren't named, such as most elements' outer s, or in no orbital, as between the atoms. Most metals' empty p shells aren't projected on, so their neighbours' counts and shares take in part of that weight.", "These states are calculated without spin–orbit coupling, which would split Ir 5d and W 5d."], "structure": {"cell": {"a": 4.403, "b": 13.183, "c": 3.109}, "sites": [["Ti", "2a", 0, 0, 0], ["Ti", "4i", 0, 0.3357, 0], ["W", "2c", 0.5, 0, 0.5], ["Ir", "4j", 0, 0.1683, 0.5]], "relaxed_in": "r²SCAN", "starting_structure": "a guess, made by putting other elements into another crystal's structure, and relaxing or resizing it with learned potentials"}, "values": {"filled_shells": {"Ti 3d": {"electrons_per_atom": 2.8, "centre_eV": -2.64, "lower_mark_eV": -5.1, "upper_mark_eV": -0.7}, "W 5d": {"electrons_per_atom": 5.2, "centre_eV": -2.11, "lower_mark_eV": -4.4, "upper_mark_eV": -0.7}, "Ir 5d": {"electrons_per_atom": 7.9, "centre_eV": -3.87, "lower_mark_eV": -5.3, "upper_mark_eV": -2.2}}, "states_at_the_fermi_level_per_eV_per_atom": 0.34, "mean_states_per_eV_per_atom_in_ranges_from_the_fermi_level": {"−1.5 to 0 eV": 0.69, "−0.3 to 0 eV": 0.3, "0 to 0.3 eV": 0.44, "0 to 1.5 eV": 1.18}, "shares_at_the_fermi_level_percent": {"Ti 3d": 39, "Ir 5d": 34, "W 5d": 13, "the rest": 15}, "states_at_the_fermi_level_per_eV_per_atom_of_its_element": {"Ti 3d": 0.27, "W 5d": 0.26, "Ir 5d": 0.35}}, "ground_state": {"method": "r²SCAN", "program": "our DFT code", "energy_above_hull_meV_per_atom": 0, "magnetic_order": "none"}, "notes_on_the_results": {"notes": ["Within 1.5 eV of the Fermi level the density of states, per eV and atom and averaged over about 0.1 eV, is highest (1.73) at +1.25 eV. Within 1.5 eV of the Fermi level it is lowest (0.28) at −0.10 eV."]}, "run_times": {"this_property": ["Our DFT code, r²SCAN single point with density of states (6 atoms, 891 k-points, 5,376-point k-mesh for the density of states): 20 s on 16 vCPUs (AMD EPYC)."]}}